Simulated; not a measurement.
{"formula": "Cs2TaAt6", "space_group": "I4/mmm", "property": "relaxed structure and formation energy", "method": {"name": "r²SCAN+rVV10", "program": "our DFT code", "known_error": "On compounds with a large volume per atom in our tests, it missed measured formation enthalpies by 0.06 eV per atom and volumes by 1.7% on average."}, "notes": ["A learned potential took the relaxation's first steps, and DFT finished it. No distortion of lower symmetry was looked for, except any that an order of spins or orbitals brings, so the crystal may be unstable against one.", "The values with spin–orbit coupling rest on a further run, with no atom moved and the spins started along c. All the others leave it out. In our tests on six compounds, our DFT code and VASP differed by 0.01 eV per atom on average in the coupling's effect on the formation energy.", "The hull is built from a list of measured and predicted phases of these elements, in the same method. Most of those were relaxed by a learned potential and then loosely by DFT, which in a few left the potential's cell as it was.", "A label such as At1 counts that element's sites, in the structure's order.", "The formation energy is relative to bcc Cs, bcc Ta and solid At₂ (a calculated form, as the solid has never been made).", "Nearly all the compounds of At from which the hull is built are copies of like elements' compounds, so a missing competing phase is likelier than usual.", "Spin–orbit coupling, left out unless a result names it, is strong in At. In our r²SCAN tests it raised four astatides' formation energies by 0.2 eV per At atom, lowered KAtF₄'s by as much, and narrowed the astatides' gaps by up to 0.9 eV.", "Astatine has no stable isotope, so this crystal is radioactive.", "Its gap is called direct or indirect in the zone of the magnetic cell, which is twice as large as the crystal's primitive cell and folds its bands.", "Its band edges weren't searched for again with spin–orbit coupling, so its gap with that may be too wide. Its two gaps alone don't show whether spin–orbit coupling has inverted the bands.", "The magnetic orders were compared without spin–orbit coupling, which is strong on Ta, and can change which is lowest.", "r²SCAN+rVV10 can choose the wrong magnetic order, or give one to a crystal that really has none."], "caution": "Some of these results are doubtful; see the notes after them.", "values": {"formation_energy_eV_per_atom": -0.876, "energy_above_hull_meV_per_atom": 0, "band_gap_eV": 0.22, "gap_is_direct": true, "least_direct_gap_eV": 0.22, "density_g_per_cm3": 6.95, "volume_Å3_per_atom": 45.33, "magnetic_order": "antiferromagnetic", "kind_of_order_is_decided_in_this_method": false, "net_moment_μB_per_formula_unit": 0.0, "formation_energy_with_spin_orbit_eV_per_atom": -0.767, "band_gap_with_spin_orbit_eV": 0.12, "dimensions_of_bonding": 3, "is_polar": false, "nearest_neighbours_Å": {"Ta–At": 2.86, "Cs–At": 4.12}, "neighbours": {"Cs": "12 At (8 at 4.12 and 4 at 4.25 Å) [CsAt₁₂ cuboctahedron]", "Ta": "6 At (2 at 2.86 and 4 at 2.91 Å) [TaAt₆ octahedron]", "At1": "1 Ta at 2.86 Å and 4 Cs at 4.25 Å", "At2": "1 Ta at 2.91 Å and 4 Cs at 4.12 Å"}, "lowest_mixture_of_other_formulas": [{"formula": "CsTaAt6", "space_group": "C2/c", "share_of_atoms": 0.556, "formation_energy_eV_per_atom": -0.616, "structure_is_by_analogy": true}, {"formula": "CsAt", "space_group": "Pm-3m", "share_of_atoms": 0.306, "formation_energy_eV_per_atom": -1.614, "structure_is_by_analogy": true}, {"formula": "Ta3At7", "space_group": "Cmce", "share_of_atoms": 0.139, "formation_energy_eV_per_atom": -0.292, "structure_is_by_analogy": true}], "energy_above_that_mixture_meV_per_atom": 0}, "structure": {"cell": {"a": 8.497, "c": 11.3}, "sites": [["Cs", "4d", 0, 0.5, 0.25], ["Ta", "2a", 0, 0, 0], ["At", "4e", 0, 0, 0.2532], ["At", "8h", 0.2425, 0.2425, 0]], "relaxed_in": "r²SCAN+rVV10", "before_relaxation": {"source": "a guess, made by putting other elements into another crystal's structure, with its cell estimated from like compounds, by learned potentials and a fit to DFT's volumes", "space_group": "Fm-3m", "cell": {"a": 11.981}, "sites": [["Cs", "8c", 0.25, 0.25, 0.25], ["Ta", "4a", 0, 0, 0], ["At", "24e", 0.2384, 0, 0]]}}, "notes_on_the_results": {"notes": ["The crystal's relaxation began in space group Fm-3m with 9 atoms in the primitive cell, and didn't keep that symmetry.", "Another structure of this formula, one built by analogy with a form of Cs₂TaCl₆, in space group Fm-3m, lies 2 meV per atom above the crystal, which counts as a tie, and has nearly the same volume.", "The magnetic order is undecided, since the lowest states are too close to rank with confidence.", "Calculated moments can open a gap as narrow as this crystal's in one that is really a metal, as r²SCAN's do in TaSe₂, though a real gap may also be wider."]}, "run_times": {"relaxation_and_ground_state": ["The learned potential PET-MAD, first guess at the structure, which DFT may not use (9 atoms): 13 s on 4 vCPUs (AMD EPYC).", "Our DFT code, r²SCAN+rVV10 single point, 5 runs (9 atoms): from 23 s (5×5×5 k-mesh, light settings) to 73 s (3×3×3 k-mesh, spin-polarised) on 4 vCPUs (Intel Xeon), summing to 4.3 min.", "Our DFT code, r²SCAN+rVV10 single point, 3 runs (18 atoms, spin-polarised, light settings): from 35 s to 57 s (both of those: 54 k-points) on 16 vCPUs (Intel Xeon), summing to 2.2 min.", "Our DFT code, r²SCAN+rVV10 relaxation, 5 runs (spin-polarised): from 41 s (9 atoms, 6×6×6 k-mesh, 2 steps) to 11 min (9 atoms, 5×5×5 k-mesh, 24 steps) on 16 vCPUs (Intel Xeon), summing to 21 min.", "Our DFT code, r²SCAN+rVV10 relaxation, unconverged (18 atoms, 64 k-points, spin-polarised, 30 steps): 27 min on 16 vCPUs (Intel Xeon).", "Our DFT code, r²SCAN+rVV10 single point with band energies, 4 runs (18 atoms, spin-polarised): from 21 s (54 k-points, bands at 7 k-points) to 2.5 min (54 k-points, bands at 44 k-points) on 16 vCPUs, summing to 5.0 min.", "Our DFT code, r²SCAN+rVV10+SOC single point with band energies (18 atoms, 3×3×3 k-mesh, bands at 9 k-points): 12 min on 16 vCPUs (Intel Xeon).", "Together these used 18 vCPU-hours."]}}